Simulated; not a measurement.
{"material": "amorphous Al₅₄Si₄₆ oxynitride with 36% N", "family": "silicate, aluminate and oxynitride glasses", "design": {"Al": 54, "Mg": 0, "Sr": 0, "La": 0, "Y": 0, "Sc": 0, "Ta": 0, "Ti": 0, "nitrogen": 36}, "nominal_atomic_percent": {"Al": 21.9, "Si": 18.65, "O": 38.05, "N": 21.4}, "method": "One small cell of this glass, which a learned potential quenched from the melt. r²SCAN in the DFT code relaxed the atoms without spin, in a cell whose volume the potential had set, and HSE06 was run on the result. A gap lies between a cell's highest filled and lowest empty levels at Γ, so tail and defect states count. The formation energy is from the elements' crystals and O₂ and N₂ molecules, with no correction. The quench is many orders of magnitude faster than any real melt's, and the glass has no hydrogen or pores, so a deposited film may be denser or lighter. This composition may crystallise, unmix or lose nitrogen when it is really melted.", "check_against_measurements": "None of these values has been checked against measurements.", "atoms_in_the_cell": {"Al": 17, "N": 17, "O": 30, "Si": 15}, "shows_crystalline_order": false, "formation_energy_ev_per_atom": -2.242, "r2scan_gap_ev": 3.143, "hse06_gap_ev": 4.067, "relaxation": {"converged": true, "steps": 10, "energy_change_ev": -0.176, "largest_force_left_ev_per_angstrom": 0.02}, "structure_from_the_learned_potential": {"cubic_cell_side_angstrom": 9.796, "positions_angstrom": {"Al": [[5.692, 6.594, 3.024], [3.673, 5.044, 6.915], [4.539, 3.883, 4.476], [1.29, 7.151, 7.57], [5.468, 3.484, 2.029], [6.691, 9.434, 7.675], [1.85, 4.646, 9.618], [7.304, 8.199, 0.115], [4.302, 7.634, 7.878], [4.819, 8.741, 0.711], [7.485, 4.171, 5.935], [2.441, 9.062, 2.715], [7.299, 3.622, 9.193], [2.064, 2.567, 2.42], [4.976, 5.575, 0.063], [0.822, 8.55, 5.345], [6.85, 8.378, 4.66]], "N": [[3.86, 2.773, 2.921], [8.738, 4.739, 9.762], [9.052, 3.706, 5.158], [5.792, 4.021, 0.394], [1.274, 3.438, 1.022], [8.58, 2.313, 9.703], [3.013, 8.405, 9.291], [1.018, 6.421, 9.277], [5.135, 7.84, 4.209], [5.736, 8.394, 8.893], [8.66, 7.367, 1.133], [4.111, 3.047, 6.648], [3.921, 0.0, 1.939], [7.532, 8.528, 6.33], [9.786, 8.456, 3.662], [8.768, 0.628, 1.863], [6.886, 3.521, 7.483]], "O": [[7.433, 7.087, 3.448], [5.525, 4.839, 3.182], [9.751, 5.799, 3.258], [1.457, 0.811, 2.688], [2.36, 4.032, 8.07], [3.181, 5.697, 0.447], [3.638, 5.13, 5.182], [6.067, 1.756, 2.413], [2.78, 1.26, 8.335], [7.549, 5.881, 5.987], [2.823, 6.63, 7.122], [0.757, 0.213, 9.62], [0.084, 7.104, 6.267], [7.279, 0.088, 3.898], [1.427, 2.276, 6.392], [8.05, 9.591, 9.014], [5.994, 1.048, 7.047], [2.473, 8.737, 4.547], [8.337, 6.994, 8.401], [9.795, 0.989, 4.726], [1.335, 8.968, 7.228], [5.267, 6.934, 1.288], [1.968, 7.615, 1.893], [6.493, 9.214, 1.399], [1.148, 3.27, 3.816], [4.428, 0.638, 4.516], [6.113, 3.201, 5.121], [4.23, 8.815, 6.598], [4.837, 5.863, 8.112], [8.718, 3.533, 2.418]], "Si": [[9.516, 4.26, 3.62], [9.363, 3.461, 0.869], [8.236, 7.096, 6.736], [9.729, 0.281, 3.208], [8.966, 7.194, 2.812], [9.137, 6.316, 9.71], [5.743, 2.572, 6.713], [1.989, 9.673, 8.61], [2.699, 2.555, 7.363], [7.167, 0.502, 2.377], [4.507, 1.168, 2.98], [9.032, 0.752, 0.127], [2.305, 7.14, 0.423], [0.425, 2.505, 5.182], [4.109, 8.864, 5.012]]}}, "structure_relaxed_by_dft": {"cubic_cell_side_angstrom": 9.796, "positions_angstrom": {"Al": [[5.658, 6.647, 2.995], [3.705, 5.038, 6.948], [4.574, 3.965, 4.372], [1.315, 7.141, 7.555], [5.489, 3.488, 1.976], [6.691, 9.474, 7.648], [1.763, 4.657, 9.582], [7.297, 8.217, 0.095], [4.304, 7.652, 7.871], [4.808, 8.769, 0.681], [7.514, 4.139, 5.936], [2.439, 9.042, 2.712], [7.363, 3.627, 9.18], [2.105, 2.567, 2.386], [4.984, 5.575, 0.045], [0.787, 8.603, 5.359], [6.813, 8.392, 4.672]], "N": [[3.887, 2.793, 2.9], [8.822, 4.728, 9.756], [9.068, 3.638, 5.139], [5.864, 4.055, 0.374], [1.301, 3.439, 1.029], [8.614, 2.294, 9.702], [3.037, 8.396, 9.283], [1.001, 6.469, 9.271], [5.101, 7.85, 4.229], [5.736, 8.441, 8.868], [8.619, 7.344, 1.133], [4.185, 3.152, 7.045], [3.917, 0.004, 1.942], [7.523, 8.509, 6.332], [9.777, 8.441, 3.654], [8.754, 0.598, 1.873], [7.007, 3.473, 7.476]], "O": [[7.404, 7.117, 3.451], [5.534, 4.872, 3.129], [9.689, 5.77, 3.255], [1.46, 0.798, 2.664], [2.128, 4.047, 8.01], [3.157, 5.674, 0.384], [3.59, 5.024, 5.216], [6.064, 1.747, 2.399], [2.704, 1.275, 8.398], [7.573, 5.854, 5.965], [2.847, 6.625, 7.115], [0.761, 0.151, 9.67], [0.084, 7.108, 6.278], [7.245, 0.108, 3.922], [1.578, 2.224, 6.295], [8.064, 9.598, 9.013], [5.979, 1.057, 6.982], [2.447, 8.738, 4.556], [8.275, 6.96, 8.408], [0.05, 0.937, 4.743], [1.328, 8.968, 7.252], [5.206, 6.961, 1.265], [2.004, 7.586, 1.887], [6.484, 9.204, 1.403], [1.176, 3.244, 3.792], [4.378, 0.665, 4.517], [6.024, 3.252, 5.184], [4.196, 8.843, 6.604], [4.88, 5.919, 8.11], [8.741, 3.487, 2.405]], "Si": [[9.53, 4.213, 3.612], [9.401, 3.436, 0.866], [8.22, 7.074, 6.735], [9.741, 0.269, 3.194], [8.929, 7.178, 2.812], [9.128, 6.325, 9.696], [5.754, 2.613, 6.797], [1.988, 9.655, 8.641], [2.699, 2.591, 7.445], [7.156, 0.485, 2.393], [4.504, 1.176, 2.978], [9.045, 0.735, 0.136], [2.316, 7.135, 0.403], [0.489, 2.48, 5.173], [4.078, 8.886, 5.028]]}}, "run_times": ["a learned potential's quench at 7 K/ps in LAMMPS, 4 melts to a run, 4 runs (402 atoms): 4,252 to 4,402 s each on 4 vCPUs (AMD EPYC).", "a learned potential's quench of 6 small cells in LAMMPS (79 atoms): 249 s on 4 vCPUs (AMD EPYC).", "r²SCAN relaxation, 6 runs (79 to 81 atoms): 17 to 72 s each on 16 vCPUs (AMD EPYC, Intel Xeon).", "r²SCAN single point, 6 runs (79 to 81 atoms): 5 to 10 s each on 16 vCPUs (AMD EPYC).", "HSE06 single point, 6 runs (79 to 81 atoms): 10 to 32 s each on 16 vCPUs (AMD EPYC, Intel Xeon)."]}